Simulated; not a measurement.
{"formula": "Ba5NbN5", "space_group": "Pbcm", "property": "band gap", "method": {"name": "HSE06, without phonons or spin–orbit coupling, but for the values that name the coupling", "program": "dft", "known_error": "In our tests on 150 semiconductors to which it gave 1 to 4 eV, HSE06 missed the measured gap by 0.3 eV on average, and was up to about 1 eV too narrow in ionic ones."}, "notes": ["HSE06's band edges were sought on its k-mesh, at points where the ground state's bands lie at or near their edges, and where its own levels pointed to a narrower gap. So a place that symmetry doesn't fix is usually taken from those bands, and is only rough.", "Coordinates of k are in the reciprocal axes of the conventional cell."], "values": {"band_gap_eV": 1.92, "gap_type": "indirect", "valence_top_at": "near k = (0.4, 0, 0)", "conduction_bottom_at": "Γ", "least_direct_gap_eV": 2.05, "least_direct_gap_at": "Γ", "band_gap_with_spin_orbit_eV": 1.92}, "structure": {"cell": {"a": 6.752, "b": 18.856, "c": 7.676}, "sites": [["Ba", "4c", 0.0381, 0.25, 0], ["Ba", "4d", 0.1914, 0.0793, 0.25], ["Ba", "4d", 0.4943, 0.2342, 0.25], ["Ba", "8e", 0.278, 0.5728, 0.0077], ["Nb", "4d", 0.2846, 0.409, 0.25], ["N", "4d", 0.0216, 0.4553, 0.25], ["N", "4d", 0.1563, 0.6825, 0.25], ["N", "4d", 0.4808, 0.485, 0.25], ["N", "8e", 0.3467, 0.1491, 0.5421]], "relaxed_in": "r²SCAN", "starting_structure": "a guess, made by putting other elements into another crystal's structure, and relaxing or resizing it with learned potentials"}, "ground_state": {"method": "r²SCAN", "program": "dft", "energy_above_hull_meV_per_atom": 2, "band_gap_eV": 1.35, "magnetic_order": "none"}, "notes_on_the_results": {"notes": ["Spin–orbit coupling doesn't change the gap in r²SCAN on this structure, and so is taken not to change HSE06's."]}, "run_times": {"this_property": ["HSE06 single point with band energies (44 atoms, 8 k-points, bands at 5 k-points): 46 s on 32 vCPUs (AMD EPYC).", "r²SCAN+SOC single point with band energies (44 atoms, 12 k-points, with a search for the band edges over many further k-points): 69 s on 16 vCPUs (AMD EPYC).", "Together these used 43 vCPU-minutes.", "Of these, the runs added for a study of the band edges with spin–orbit coupling (methods run: r²SCAN+SOC) used 18 vCPU-minutes.", "A calculation may also rest on runs that weren't added for it."]}}